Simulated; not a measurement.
{"formula": "CuCoPdS4", "space_group": "Imma", "property": "Bader charges", "method": {"name": "r²SCAN, with Bader's analysis of the density", "program": "our DFT code", "known_error": "In our tests on over 100 crystals, our DFT code's and VASP's mean charges of an element differed by 0.01 e in the median, and by about 0.3 e at most, in perchlorates, where our DFT code's match a calculation with all the electrons."}, "notes": ["Sites are numbered by element in the order of the structure's list, and are given only where an element's atoms differ by 0.05 e or more.", "A Bader charge is not an oxidation state: in a salt it's usually smaller, and in an alloy it also counts how the atoms share the space.", "Our own script averages the atoms' charges, and gives any maximum of the density on a bond between two like atoms of a non-metal or metalloid to those atoms.", "Electrons between the atoms, as in an electride, count as an atom's unless the density has a maximum there.", "The remaining notes are on the crystal's structure and ground state.", "r²SCAN puts Cu's and Ag's filled d levels too high, so such a compound's gap is typically 0.6 to 1.1 eV too narrow, and can close."], "values": {"mean_charges_e": {"Cu": 0.6, "Co": 0.83, "Pd": 0.59, "S": -0.51}, "charges_of_unlike_sites_e": {"S1": -0.54, "S2": -0.47}, "mean_basin_volumes_Å3": {"Cu": 13.8, "Pd": 13.7, "Co": 9.1, "S": 19.3}}, "structure": {"cell": {"a": 6.787, "b": 6.916, "c": 9.705}, "sites": [["Cu", "4e", 0, 0.25, 0.6287], ["Pd", "4a", 0, 0, 0], ["Co", "4c", 0.25, 0.25, 0.25], ["S", "8h", 0, 0.0299, 0.2454], ["S", "8i", 0.2388, 0.25, 0.0175]], "relaxed_in": "r²SCAN", "starting_structure": "a guess, made by putting other elements into a known structure and scaling its cell"}, "ground_state": {"method": "r²SCAN", "program": "our DFT code", "energy_above_hull_meV_per_atom": 0, "magnetic_order": "none"}, "run_times": {"this_property": ["Our DFT code, r²SCAN single point with Bader charges (14 atoms, 400 k-points): 14 s on 16 vCPUs (AMD EPYC)."]}}